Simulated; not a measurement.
{"formula": "ZrAs2O7", "space_group": "C2/c", "property": "effective masses", "method": {"name": "r²SCAN without spin–orbit coupling or phonons, as the bare bands' conductivity masses, averaged over each edge's carriers at 300 K", "program": "The DFT code and BoltzTraP2 26.3.1", "known_error": "We have no test on bands as narrow as its holes', whose masses depend strongly on the functional, and whose real carriers often hop as small polarons, while in our tests the electrons' masses of 12 semiconductors were 8% off HSE06's."}, "notes": ["A carrier's mass is the harmonic mean over directions.", "The distance to the next band is the least at one k-point, among the states within 0.1 eV of the edge.", "Coordinates of k are in the reciprocal axes of the conventional cell.", "The remaining notes are on the crystal's structure and ground state.", "The gap in r²SCAN is typically 20 to 30% too narrow, by our tests."], "structure": {"cell": {"a": 7.156, "b": 8.314, "c": 9.847, "beta": 103.07}, "sites": [["Zr", "4a", 0, 0, 0], ["As", "8f", 0.1892, 0.3633, 0.2017], ["O", "4e", 0, 0.4651, 0.25], ["O", "8f", 0.1042, 0.1884, 0.1319], ["O", "8f", 0.1446, 0.1599, 0.6508], ["O", "8f", 0.2411, 0.0184, 0.9135]], "relaxed_in": "r²SCAN", "starting_structure": "a guess, made by putting other elements into another crystal's structure, and relaxing or resizing it with learned potentials"}, "values": {"electron_mass_mₑ": 0.88, "electron_masses_by_direction_mₑ": {"at 3° from [10−1]": 0.6, "at 15° from [101]": 0.95, "along b": 1.4}, "electron_density_of_states_mass_mₑ": 1.2, "effective_density_of_conduction_states_at_300_K_per_cm3": 3.2e+19, "conduction_bottom_at": "zone-boundary point k = (0, 1, 0)", "distance_to_the_next_conduction_band_eV": 0.38, "hole_mass_mₑ": 4.7, "hole_masses_by_direction_mₑ": {"along b": 3.3, "at 13° from [10−1]": 3.5, "at 6° from [101]": 18}, "hole_density_of_states_mass_mₑ": 6.0, "effective_density_of_valence_states_at_300_K_per_cm3": 3.7e+20, "valence_top_at": "near k = (0.09, 0, 0.21)", "distance_to_the_next_valence_band_eV": 0.0}, "ground_state": {"method": "r²SCAN", "program": "dft", "energy_above_hull_meV_per_atom": 0, "magnetic_order": "none"}, "run_times": {"this_property": ["r²SCAN single point with band energies, 6 runs (20 atoms, 45 k-points): from 9 s (bands at 57 k-points) to 39 s (bands at 259 k-points) on 16 vCPUs (AMD EPYC), summing to 2.2 min.", "BoltzTraP2, band interpolation and Boltzmann transport (20 atoms, 9 bands, 603 irreducible k-points): 27 s on 4 vCPUs (AMD EPYC).", "Together these used 37 vCPU-minutes."]}}